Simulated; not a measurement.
{"material": "I-42d ZnSnAs₂(110) on I-42d AgAlSe₂(101)", "family": "junctions of semiconductors and insulators", "design": {"substrate": "AgAlSe2", "film": "ZnSnAs2", "fit": 1}, "method": "One abrupt interface between two stoichiometric slabs in vacuum, at 0 K, with the film strained to the substrate. Indices are on the axes of each space group's standard setting. Each crystal was relaxed beforehand in r²SCAN+rVV10 in VASP. The learned potential PET-MAD ranked its faces and endings, and with D3 chose the arrangement, and but for magnetic metals and some other magnets set the film's thinning and inner displacements and each slab's far face, which DFT holds as they are. r²SCAN+rVV10 in our DFT code (PAW, 480 eV, dipole correction) relaxed up to 6 Å on each side of the interface, and the same atoms of each slab alone, for up to three pairs of endings. The values are those of the pair with the highest work of separation less the cost of its two cuts, which is the potential's less what the bare slabs gain in DFT. Band edges are those of the unstrained bulk crystals in HSE06, plus any spin–orbit shift from r²SCAN in VASP, lined up by the atoms' potentials in each slab's middle, and followed to the interface along any field there.", "check_against_measurements": {"summary": "The valence offsets were compared with published measurements on 103 pairs, whatever face was measured, and the conduction offsets on 40, many of them derived from measured gaps. They were 0.91 and 0.93 eV off (root mean square). Half of the valence offsets were within 0.38 eV, but 19 missed by over 1 eV, and the worst by 3.9 eV. Sorted afterwards, those with a face that is said to be made neutral by a partly filled plane, or with a warning of a field, did no better than predicting no change, and those with a gap of over 6 eV were about 1.2 eV off. The work and the dipole are unchecked. About a fifth of the library was added after this comparison: most of its magnets, ordered alloys and semimetals, every crystal of over 24 atoms, and those with Pr, Nd or a noble gas.", "properties": {"valence offset": {"bar": "missed, with a mean error in a change of 0.92 eV, against a bar of 0.35 and 1.76 for predicting no change", "least_change_taken_as_resolved": "0.95 eV"}, "conduction offset": {"bar": "missed, with a mean error in a change of 0.70 eV, against a bar of 0.35 and 1.42 for predicting no change", "least_change_taken_as_resolved": "0.95 eV"}}}, "known_limit": "Our DFT code often warns that a k-mesh, which is shifted off Γ, lacks the crystal's symmetry. For 107 bulk crystals with that warning, the HSE06 gaps were within 0.1 eV of VASP's. Its effect on the slabs is untested.", "warnings": ["Nothing tests how far the two crystals would react in time, or whether this interface could be grown. Other faces, endings or oxygen contents can give very different values."], "caution": "Some of these results are doubtful; see the notes after them.", "substrate": {"formula": "AgAlSe2", "space_group": "I-42d", "lattice_lengths_A": [5.976, 5.976, 10.875], "face": "(101)", "cells_in_the_ending": 1, "outer_planes_before_relaxing": "Ag, Se at 0.7 Å, Ag at 1.3 Å, Se at 2.2 Å", "on_the_relaxed_bare_face": "each element's outermost atom lies at a depth of 0.0 Å for Se, 0.6 Å for Ag and 2.1 Å for Al", "hse06_gap_eV": 2.31, "r2scan_rvv10_gap_without_spin_orbit_coupling_eV": 1.78, "spin_orbit_coupling_included": true, "bare_ionisation_energy_eV": 6.17, "bare_electron_affinity_eV": 3.86}, "film": {"formula": "ZnSnAs2", "space_group": "I-42d", "lattice_lengths_A": [5.851, 5.851, 11.709], "face": "(110)", "cells_in_the_ending": 1, "outer_planes_before_relaxing": "ZnSnAs₂, ZnSnAs₂ at 2.2 Å", "on_the_relaxed_bare_face": "each element's outermost atom lies at a depth of 0.0 Å for As, 0.7 Å for Sn and 0.7 Å for Zn", "note": "The lattice lengths are the unstrained crystal's, and the bare levels the strained film's.", "hse06_gap_eV": 0.64, "r2scan_rvv10_gap_without_spin_orbit_coupling_eV": 0.35, "spin_orbit_coupling_included": true, "bare_ionisation_energy_eV": 5.15, "bare_electron_affinity_eV": 4.5}, "fit": "3 cells of ZnSnAs₂(110) on 4 of AgAlSe₂(101), with [001] along [010], in 148.3 Å² and 260 atoms; the film is strained by +2.1% and +0.0% in the plane and −0.7% along its normal", "values": {"valence_offset_eV": 1.22, "conduction_offset_eV": -0.44, "work_of_separation_J_per_m2": 0.62, "shortest_distance_across_A": 2.48, "interface_dipole_eV": 0.2, "alignment": "straddling (type I), with the lower conduction edge in ZnSnAs₂ and the higher valence edge in ZnSnAs₂"}, "standard_errors": {}, "definitions": {"valence_offset_eV": "The film's valence edge less the substrate's.", "conduction_offset_eV": "The film's conduction edge less the substrate's.", "work_of_separation_J_per_m2": "The energy to part the interface into two relaxed slabs, with the film still strained.", "shortest_distance_across_A": "The shortest distance between an atom of the substrate and one of the film.", "interface_dipole_eV": "How far joining raises the film's levels against the substrate's, from where a common vacuum level puts them."}, "search": ["the learned potential PET-MAD, with D3's dispersion, relaxed 64 placings of 2 pairs of endings, and has a work of separation of 0.60 J/m² for this one", "AgAlSe₂ ends, before relaxing and in one cell of its face, in Ag, Se at 0.7 Å, Ag at 1.3 Å, Se at 2.2 Å", "ZnSnAs₂ ends, before relaxing and in one cell of its face, in ZnSnAs₂, ZnSnAs₂ at 2.2 Å"], "other_endings": ["in the same DFT with AgAlSe₂ ending in Se, Al at 0.5 Å, Se at 1.1 Å, Al at 1.8 Å, which ranks 0.08 J/m² behind: valence offset +1.02 eV, conduction offset −0.65 eV, dipole −0.23 eV and work of separation 0.53 J/m², with a bare ionisation energy of 6.39 eV for AgAlSe₂ and As–Se nearest across (its joined cell's furthest atom, of Zn, moved 0.56 Å)"], "bonding": "shortest distance across 2.48 Å (As–Ag, the film's atom first); contacts within 1.17 times their covalent radii and 0.7 Å of both atoms' shortest: As–Ag 3.4 per nm² at 2.48–2.63 Å, As–Se 1.3 per nm² at 2.51–2.52 Å, Zn–Se 0.7 per nm² at 2.55 Å, Sn–Se 0.7 per nm² at 2.66 Å, Sn–Ag 2.0 per nm² at 2.69–2.88 Å, Zn–Ag 0.7 per nm² at 2.76 Å", "structure": {"cell_A": [[11.952, 0.0, 0.0], [5.976, 12.409, 0.0], [0.0, 0.0, 56.0]], "symbols": "Se Al Se Al Se Ag Se Ag Se Al Se Al Se Ag Se Ag Se Al Se Al Se Ag Se Ag Se Al Se Al Se Ag Se Ag Se Al Se Al Se Ag Se Ag Se Al Se Al Se Ag Se Ag Se Al Se Al Se Ag Se Ag Se Al Se Al Se Ag Se Ag Se Al Se Al Se Ag Se Ag Se Al Se Al Se Ag Se Ag Se Al Se Al Se Ag Se Ag Se Al Se Al Se Ag Se Ag Se Al Se Al Se Ag Se Ag Se Al Se Al Se Ag Se Ag Se Al Se Al Se Ag Se Ag Se Al Se Al Se Ag Se Ag As Zn Sn As As Zn Sn As As Zn Sn As As Zn Sn As As Zn Sn As As Zn Sn As As Zn Sn As As Zn Sn As As Zn Sn As As Zn Sn As As Zn Sn As As Zn Sn As As Zn Sn As As Zn Sn As As Zn Sn As As Zn Sn As As Zn Sn As As Zn Sn As As Zn Sn As As Zn Sn As As Zn Sn As As Zn Sn As As Zn Sn As As Zn Sn As As Zn Sn As As Zn Sn As As Zn Sn As As Zn Sn As As Zn Sn As As Zn Sn As As Zn Sn As As Zn Sn As As Zn Sn As", "substrate_atoms": 128, "positions_from_the_learned_potential_A": [[1.58, 0.53, 6.84], [2.62, 2.25, 7.95], [7.63, 4.37, 7.67], [3.02, 6.14, 8.5], [4.63, 1.89, 9.09], [6.15, 3.98, 9.8], [4.26, 5.69, 10.52], [3.0, 1.4, 11.11], [7.47, 3.41, 12.01], [2.99, 5.21, 12.48], [4.7, 0.92, 13.13], [5.98, 2.83, 13.79], [4.48, 4.64, 14.25], [2.99, 0.45, 15.1], [1.28, 2.36, 15.75], [2.99, 4.27, 16.41], [4.48, 0.08, 17.25], [5.98, 1.89, 17.71], [4.7, 3.8, 18.37], [5.98, 5.71, 19.02], [1.49, 1.31, 19.49], [2.99, 3.33, 20.33], [7.25, 5.24, 20.99], [6.04, 0.89, 21.66], [4.47, 2.87, 22.45], [5.96, 4.67, 22.9], [1.65, 0.43, 23.74], [3.02, 2.34, 24.3], [7.33, 4.03, 24.73], [6.2, 12.33, 26.03], [4.18, 1.93, 26.3], [5.23, 4.31, 26.79], [4.57, 6.73, 6.84], [5.6, 8.46, 7.95], [10.62, 10.57, 7.67], [6.0, 12.35, 8.5], [7.61, 8.09, 9.09], [9.14, 10.18, 9.8], [7.24, 11.9, 10.52], [5.99, 7.61, 11.11], [10.46, 9.61, 12.01], [5.98, 11.42, 12.48], [7.69, 7.12, 13.13], [8.96, 9.04, 13.79], [7.47, 10.84, 14.25], [5.98, 6.65, 15.1], [4.26, 8.56, 15.75], [5.98, 10.47, 16.41], [7.47, 6.29, 17.25], [8.96, 8.09, 17.71], [7.69, 10.0, 18.37], [8.96, 11.91, 19.02], [4.48, 7.52, 19.49], [5.98, 9.53, 20.33], [10.24, 11.44, 20.99], [8.97, 7.14, 21.67], [7.47, 9.16, 22.53], [8.94, 11.02, 22.93], [4.74, 6.66, 23.56], [5.92, 8.64, 24.3], [10.62, 10.52, 24.59], [3.42, 6.19, 25.73], [6.83, 7.59, 26.33], [8.91, 9.01, 25.72], [7.56, 0.53, 6.84], [8.59, 2.25, 7.95], [13.61, 4.37, 7.67], [8.99, 6.14, 8.5], [10.6, 1.89, 9.09], [12.13, 3.98, 9.8], [10.23, 5.69, 10.52], [8.98, 1.4, 11.11], [13.45, 3.41, 12.01], [8.96, 5.21, 12.48], [10.68, 0.92, 13.13], [11.95, 2.83, 13.79], [10.46, 4.64, 14.25], [8.96, 0.45, 15.1], [7.25, 2.36, 15.75], [8.96, 4.27, 16.41], [10.46, 0.08, 17.25], [11.95, 1.89, 17.71], [10.68, 3.8, 18.37], [11.95, 5.71, 19.02], [7.47, 1.31, 19.49], [8.96, 3.33, 20.33], [13.23, 5.24, 20.99], [12.02, 0.9, 21.67], [10.44, 2.89, 22.5], [11.98, 4.68, 22.93], [7.61, 0.35, 23.73], [8.91, 2.31, 24.25], [13.6, 4.3, 24.6], [6.0, 0.06, 26.04], [10.14, 1.79, 26.23], [12.06, 3.43, 26.51], [10.55, 6.73, 6.84], [11.58, 8.46, 7.95], [16.6, 10.57, 7.67], [11.98, 12.35, 8.5], [13.59, 8.09, 9.09], [15.11, 10.18, 9.8], [13.22, 11.9, 10.52], [11.96, 7.61, 11.11], [16.43, 9.61, 12.01], [11.95, 11.42, 12.48], [13.66, 7.12, 13.13], [14.94, 9.04, 13.79], [13.45, 10.84, 14.25], [11.95, 6.65, 15.1], [10.24, 8.56, 15.75], [11.95, 10.47, 16.41], [13.45, 6.29, 17.25], [14.94, 8.09, 17.71], [13.66, 10.0, 18.37], [14.94, 11.91, 19.02], [10.46, 7.52, 19.49], [11.95, 9.53, 20.33], [16.22, 11.44, 20.99], [14.97, 7.08, 21.62], [13.53, 9.12, 22.44], [14.98, 10.97, 22.96], [10.75, 6.66, 23.61], [12.01, 8.61, 24.2], [16.51, 10.54, 24.77], [8.64, 6.26, 24.97], [13.51, 8.22, 26.02], [14.25, 10.81, 26.25], [7.3, 3.8, 49.11], [8.53, 1.73, 48.45], [14.49, 10.15, 48.47], [13.23, 12.22, 49.16], [10.44, 1.92, 46.96], [11.99, 12.14, 47.01], [5.91, 3.86, 46.89], [4.47, 1.66, 46.75], [13.39, 12.05, 44.94], [14.88, 10.07, 44.8], [8.92, 1.81, 44.82], [7.41, 3.97, 44.71], [4.43, 1.9, 42.87], [5.93, 12.14, 42.77], [11.9, 12.14, 42.78], [10.42, 1.7, 42.68], [7.43, 3.77, 40.82], [8.91, 1.8, 40.72], [14.89, 10.08, 40.72], [13.4, 12.24, 40.62], [10.41, 1.9, 38.76], [11.9, 12.14, 38.66], [5.93, 12.14, 38.67], [4.44, 1.7, 38.57], [13.41, 12.04, 36.71], [14.89, 10.07, 36.62], [8.91, 1.8, 36.61], [7.42, 3.97, 36.52], [4.43, 1.9, 34.66], [5.93, 3.87, 34.56], [11.9, 12.14, 34.56], [10.42, 1.7, 34.46], [7.46, 3.74, 32.66], [8.94, 1.78, 32.51], [14.88, 10.09, 32.53], [13.4, 12.25, 32.4], [10.4, 1.9, 30.53], [11.94, 3.81, 30.52], [5.99, 12.18, 30.38], [4.46, 1.69, 30.3], [13.22, 12.12, 28.31], [14.63, 10.26, 28.92], [8.74, 1.85, 28.48], [7.31, 4.07, 28.35], [13.28, 7.94, 49.11], [14.5, 5.87, 48.45], [2.54, 1.88, 48.47], [13.23, 3.94, 49.16], [4.46, 6.06, 46.96], [11.99, 3.86, 47.01], [11.88, 8.0, 46.89], [10.45, 5.8, 46.75], [13.39, 3.78, 44.94], [2.93, 1.8, 44.8], [2.94, 5.95, 44.82], [13.39, 8.11, 44.71], [10.41, 6.04, 42.87], [5.93, 3.87, 42.77], [11.9, 3.87, 42.78], [4.44, 5.84, 42.68], [13.41, 7.91, 40.82], [2.94, 5.93, 40.72], [2.94, 1.8, 40.72], [13.4, 3.97, 40.62], [4.43, 6.04, 38.76], [11.9, 3.87, 38.66], [5.93, 3.87, 38.67], [10.42, 5.84, 38.57], [13.41, 3.77, 36.71], [2.94, 1.8, 36.62], [2.94, 5.94, 36.61], [13.4, 8.11, 36.52], [10.41, 6.04, 34.66], [11.9, 8.0, 34.56], [11.9, 3.87, 34.56], [4.44, 5.84, 34.46], [13.4, 7.91, 32.58], [2.91, 5.93, 32.54], [2.98, 1.79, 32.48], [13.42, 3.95, 32.45], [4.42, 5.99, 30.61], [5.81, 7.95, 30.48], [5.93, 3.86, 30.55], [10.46, 5.78, 30.44], [13.34, 3.81, 28.62], [2.81, 1.87, 28.42], [3.13, 5.67, 28.34], [13.63, 8.03, 28.53], [7.3, 12.07, 49.11], [8.53, 10.01, 48.45], [8.51, 6.01, 48.47], [7.25, 8.08, 49.16], [10.44, 10.19, 46.96], [6.02, 8.0, 47.01], [5.91, 12.13, 46.89], [16.42, 9.93, 46.75], [7.42, 7.92, 44.94], [8.9, 5.93, 44.8], [8.92, 10.08, 44.82], [7.41, 12.24, 44.71], [16.39, 10.17, 42.87], [11.9, 8.0, 42.77], [5.93, 8.01, 42.78], [10.42, 9.98, 42.68], [7.43, 12.04, 40.82], [8.91, 10.07, 40.72], [8.91, 5.94, 40.72], [7.42, 8.11, 40.62], [10.41, 10.17, 38.76], [5.93, 8.0, 38.66], [11.9, 8.01, 38.67], [16.39, 9.98, 38.57], [7.43, 7.91, 36.71], [8.91, 5.93, 36.62], [8.91, 10.08, 36.61], [7.42, 12.24, 36.52], [16.39, 10.17, 34.66], [5.93, 12.14, 34.56], [5.93, 8.01, 34.56], [10.42, 9.98, 34.46], [7.41, 12.07, 32.59], [8.88, 10.1, 32.54], [8.89, 5.93, 32.55], [7.43, 8.11, 32.38], [10.37, 10.2, 30.6], [11.9, 12.11, 30.46], [11.8, 8.02, 30.47], [16.45, 10.01, 30.42], [7.47, 8.12, 28.72], [8.59, 6.0, 28.98], [9.16, 10.17, 28.24], [7.47, 12.22, 28.24]], "relaxed_positions_A": [[1.58, 0.53, 6.84], [2.62, 2.25, 7.95], [7.63, 4.37, 7.67], [3.02, 6.14, 8.5], [4.63, 1.89, 9.09], [6.15, 3.98, 9.8], [4.26, 5.69, 10.52], [3.0, 1.4, 11.11], [7.47, 3.41, 12.01], [2.99, 5.21, 12.48], [4.7, 0.92, 13.13], [5.98, 2.83, 13.79], [4.48, 4.64, 14.25], [2.99, 0.45, 15.1], [1.28, 2.36, 15.75], [2.99, 4.27, 16.41], [4.48, 0.08, 17.25], [5.98, 1.89, 17.71], [4.7, 3.8, 18.37], [5.98, 5.71, 19.02], [1.49, 1.31, 19.49], [2.99, 3.33, 20.33], [7.25, 5.24, 20.99], [6.05, 0.89, 21.68], [4.48, 2.87, 22.44], [5.96, 4.68, 22.91], [1.66, 0.43, 23.75], [3.03, 2.34, 24.31], [7.33, 4.03, 24.74], [6.24, 12.32, 26.06], [4.2, 1.96, 26.31], [5.22, 4.38, 26.81], [4.57, 6.73, 6.84], [5.6, 8.46, 7.95], [10.62, 10.57, 7.67], [6.0, 12.35, 8.5], [7.61, 8.09, 9.09], [9.14, 10.18, 9.8], [7.24, 11.9, 10.52], [5.99, 7.61, 11.11], [10.46, 9.61, 12.01], [5.98, 11.42, 12.48], [7.69, 7.12, 13.13], [8.96, 9.04, 13.79], [7.47, 10.84, 14.25], [5.98, 6.65, 15.1], [4.26, 8.56, 15.75], [5.98, 10.47, 16.41], [7.47, 6.29, 17.25], [8.96, 8.09, 17.71], [7.69, 10.0, 18.37], [8.96, 11.91, 19.02], [4.48, 7.52, 19.49], [5.98, 9.53, 20.33], [10.24, 11.44, 20.99], [8.97, 7.14, 21.69], [7.46, 9.16, 22.54], [8.94, 11.02, 22.94], [4.75, 6.68, 23.54], [5.93, 8.63, 24.33], [10.62, 10.51, 24.58], [3.41, 6.19, 25.71], [6.79, 7.52, 26.36], [8.9, 8.96, 25.74], [7.56, 0.53, 6.84], [8.59, 2.25, 7.95], [13.61, 4.37, 7.67], [8.99, 6.14, 8.5], [10.6, 1.89, 9.09], [12.13, 3.98, 9.8], [10.23, 5.69, 10.52], [8.98, 1.4, 11.11], [13.45, 3.41, 12.01], [8.96, 5.21, 12.48], [10.68, 0.92, 13.13], [11.95, 2.83, 13.79], [10.46, 4.64, 14.25], [8.96, 0.45, 15.1], [7.25, 2.36, 15.75], [8.96, 4.27, 16.41], [10.46, 0.08, 17.25], [11.95, 1.89, 17.71], [10.68, 3.8, 18.37], [11.95, 5.71, 19.02], [7.47, 1.31, 19.49], [8.96, 3.33, 20.33], [13.23, 5.24, 20.99], [12.03, 0.89, 21.69], [10.43, 2.89, 22.5], [11.97, 4.67, 22.94], [7.61, 0.35, 23.73], [8.91, 2.31, 24.26], [13.6, 4.28, 24.59], [5.97, 0.06, 26.05], [10.16, 1.8, 26.23], [12.06, 3.44, 26.53], [10.55, 6.73, 6.84], [11.58, 8.46, 7.95], [16.6, 10.57, 7.67], [11.98, 12.35, 8.5], [13.59, 8.09, 9.09], [15.11, 10.18, 9.8], [13.22, 11.9, 10.52], [11.96, 7.61, 11.11], [16.43, 9.61, 12.01], [11.95, 11.42, 12.48], [13.66, 7.12, 13.13], [14.94, 9.04, 13.79], [13.45, 10.84, 14.25], [11.95, 6.65, 15.1], [10.24, 8.56, 15.75], [11.95, 10.47, 16.41], [13.45, 6.29, 17.25], [14.94, 8.09, 17.71], [13.66, 10.0, 18.37], [14.94, 11.91, 19.02], [10.46, 7.52, 19.49], [11.95, 9.53, 20.33], [16.22, 11.44, 20.99], [14.97, 7.09, 21.62], [13.53, 9.12, 22.46], [14.98, 10.97, 22.97], [10.76, 6.65, 23.62], [12.01, 8.61, 24.22], [16.51, 10.53, 24.78], [8.66, 6.25, 24.98], [13.54, 8.23, 26.05], [14.27, 10.85, 26.25], [7.31, 3.8, 49.12], [8.53, 1.73, 48.47], [14.49, 10.15, 48.49], [13.23, 12.22, 49.17], [10.44, 1.92, 46.98], [12.0, 12.13, 47.03], [5.91, 3.86, 46.9], [4.48, 1.66, 46.77], [13.4, 12.05, 44.96], [14.88, 10.07, 44.82], [8.92, 1.81, 44.84], [7.42, 3.97, 44.73], [4.44, 1.9, 42.89], [5.93, 12.14, 42.79], [11.91, 12.14, 42.79], [10.42, 1.7, 42.69], [7.44, 3.77, 40.84], [8.92, 1.8, 40.74], [14.89, 10.07, 40.74], [13.4, 12.24, 40.64], [10.41, 1.9, 38.78], [11.91, 12.14, 38.68], [5.93, 12.14, 38.69], [4.44, 1.7, 38.59], [13.41, 12.04, 36.73], [14.89, 10.07, 36.63], [8.92, 1.8, 36.63], [7.42, 3.97, 36.53], [4.44, 1.9, 34.68], [5.93, 3.87, 34.58], [11.91, 12.14, 34.58], [10.42, 1.7, 34.48], [7.46, 3.75, 32.67], [8.94, 1.79, 32.51], [14.88, 10.09, 32.54], [13.41, 12.25, 32.42], [10.4, 1.9, 30.53], [11.95, 3.81, 30.54], [5.99, 12.19, 30.38], [4.46, 1.69, 30.31], [13.21, 12.13, 28.3], [14.63, 10.28, 28.93], [8.74, 1.85, 28.48], [7.31, 4.06, 28.34], [13.28, 7.93, 49.12], [14.51, 5.87, 48.47], [2.54, 1.87, 48.49], [13.23, 3.94, 49.17], [4.46, 6.05, 46.98], [12.0, 3.86, 47.03], [11.89, 7.99, 46.9], [10.45, 5.79, 46.77], [13.4, 3.78, 44.96], [2.93, 1.8, 44.82], [2.94, 5.95, 44.84], [13.39, 8.11, 44.73], [10.41, 6.04, 42.89], [5.93, 3.87, 42.79], [11.91, 3.87, 42.79], [4.44, 5.84, 42.69], [13.41, 7.9, 40.84], [2.94, 5.93, 40.74], [2.94, 1.8, 40.74], [13.4, 3.97, 40.64], [4.44, 6.04, 38.78], [11.91, 3.87, 38.68], [5.93, 3.87, 38.69], [10.42, 5.84, 38.59], [13.41, 3.77, 36.73], [2.94, 1.8, 36.63], [2.94, 5.94, 36.63], [13.4, 8.1, 36.53], [10.41, 6.04, 34.68], [11.91, 8.0, 34.58], [11.91, 3.87, 34.58], [4.44, 5.84, 34.48], [13.4, 7.91, 32.57], [2.92, 5.92, 32.55], [2.97, 1.79, 32.49], [13.42, 3.94, 32.47], [4.41, 5.99, 30.62], [5.82, 7.94, 30.49], [5.93, 3.86, 30.56], [10.46, 5.78, 30.45], [13.33, 3.83, 28.62], [2.79, 1.89, 28.44], [3.14, 5.66, 28.33], [13.67, 8.03, 28.55], [7.31, 12.07, 49.12], [8.53, 10.0, 48.47], [8.52, 6.01, 48.49], [7.26, 8.08, 49.17], [10.44, 10.19, 46.98], [6.02, 8.0, 47.03], [5.91, 12.13, 46.9], [16.43, 9.93, 46.77], [7.42, 7.91, 44.96], [8.91, 5.93, 44.82], [8.92, 10.08, 44.84], [7.42, 12.24, 44.73], [16.39, 10.17, 42.89], [11.91, 8.0, 42.79], [5.93, 8.0, 42.79], [10.42, 9.97, 42.69], [7.44, 12.04, 40.84], [8.92, 10.07, 40.74], [8.92, 5.94, 40.74], [7.42, 8.1, 40.64], [10.41, 10.17, 38.78], [5.93, 8.0, 38.68], [11.91, 8.0, 38.69], [16.4, 9.97, 38.59], [7.44, 7.9, 36.73], [8.92, 5.93, 36.63], [8.92, 10.07, 36.63], [7.42, 12.24, 36.53], [16.39, 10.17, 34.68], [5.93, 12.14, 34.58], [5.93, 8.0, 34.58], [10.42, 9.97, 34.48], [7.41, 12.07, 32.6], [8.89, 10.1, 32.55], [8.89, 5.94, 32.56], [7.42, 8.12, 32.4], [10.36, 10.2, 30.6], [11.89, 12.11, 30.48], [11.78, 8.04, 30.48], [16.45, 10.02, 30.44], [7.5, 8.12, 28.71], [8.58, 5.99, 28.99], [9.21, 10.19, 28.22], [7.48, 12.21, 28.26]], "largest_force_eV_per_A": 0.056}, "notes_on_the_results": {"warnings": ["The joined cell has rearranged, moving an atom of Ag in AgAlSe₂ by 1.6 Å, and another search could end elsewhere."]}, "run_times": ["structure search with the learned potential PET-MAD and D3 (260 atoms): 691 s on 16 vCPUs (AMD EPYC).", "r²SCAN+rVV10 potentials and edges of a bulk crystal in our DFT code, 2 runs (8 atoms): 6 s each on 16 vCPUs (AMD EPYC).", "HSE06 band edges of a bulk crystal in our DFT code, 2 runs (8 atoms): 9 s each on 16 vCPUs (AMD EPYC).", "r²SCAN+rVV10 relaxation of a slab in our DFT code, 5 runs (128 to 260 atoms): 240 to 1,872 s each on 16 vCPUs (Intel Xeon).", "r²SCAN+rVV10 single point of a slab in our DFT code, 5 runs (128 to 260 atoms): 107 to 873 s each on 16 vCPUs (Intel Xeon)."]}